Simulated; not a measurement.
{"material": "amorphous Ge₂₁Si₁₅Te₆₄", "family": "chalcogenide glasses", "design": {"Ge": 21, "As": 0, "Sb": 0, "Si": 15, "Ga": 0, "chalcogens": {"Te": 100}}, "nominal_atomic_percent": {"Ge": 21, "Si": 15, "Te": 64.0}, "method": "One small cell of this glass, which a learned potential quenched from the melt. r²SCAN-D3 in the DFT code relaxed the atoms without spin, in a cell whose volume the potential had set, and HSE06 was run on the result. A gap lies between a cell's highest filled and lowest empty levels at Γ. The gap without tail states leaves about four orbitals per hundred atoms out of each band. The formation energy is from the elements' crystals, with no correction. The quench is many orders of magnitude faster than any real melt's, and the glass has no hydrogen or pores, so a deposited film may be denser or lighter. This composition may crystallise or unmix when it is really melted. In tests r²SCAN-D3 lowered the potential's resting cells by 20 to 75 meV/atom, so the potential's structures are approximate.", "check_against_measurements": "None of these values has been checked against measurements.", "atoms_in_the_cell": {"Ge": 17, "Si": 12, "Te": 52}, "shows_crystalline_order": false, "formation_energy_ev_per_atom": 0.036, "r2scan_gap_ev": 0.587, "r2scan_gap_without_tail_states_ev": 1.055, "hse06_gap_ev": 0.933, "hse06_gap_without_tail_states_ev": 1.425, "relaxation": {"converged": true, "steps": 11, "energy_change_ev": -1.84, "largest_force_left_ev_per_angstrom": 0.042}, "structure_from_the_learned_potential": {"cubic_cell_side_angstrom": 14.15, "positions_angstrom": {"Ge": [[3.488, 10.696, 9.178], [1.789, 7.184, 9.862], [2.884, 4.927, 4.639], [13.856, 5.098, 2.51], [9.371, 6.832, 4.528], [9.131, 12.679, 6.553], [4.154, 3.983, 2.448], [9.375, 11.278, 0.712], [1.636, 1.623, 4.081], [2.885, 13.18, 11.996], [0.096, 11.888, 4.167], [10.635, 12.601, 9.93], [2.119, 6.411, 13.826], [4.439, 0.498, 0.959], [10.679, 4.055, 11.882], [4.58, 4.554, 11.222], [12.814, 13.062, 13.194]], "Si": [[0.418, 13.437, 9.398], [3.551, 8.607, 6.35], [11.413, 2.648, 0.594], [5.836, 12.73, 0.271], [10.148, 5.464, 8.434], [10.429, 10.344, 10.822], [7.756, 1.342, 5.207], [6.415, 3.912, 3.58], [10.77, 9.817, 4.271], [3.171, 0.661, 10.213], [11.642, 6.763, 9.754], [8.094, 7.09, 10.972]], "Te": [[9.141, 3.068, 13.717], [8.828, 9.107, 5.733], [11.412, 10.489, 13.194], [2.838, 9.25, 3.981], [0.757, 11.709, 11.233], [7.628, 9.339, 0.994], [13.871, 6.868, 0.608], [6.544, 3.402, 6.055], [2.045, 0.149, 0.009], [2.105, 10.174, 0.933], [0.834, 1.671, 10.203], [11.943, 9.162, 9.122], [2.639, 11.854, 4.784], [6.477, 5.963, 12.562], [12.503, 13.01, 8.071], [3.992, 6.516, 1.501], [6.666, 13.291, 5.599], [8.274, 13.132, 9.075], [1.512, 9.031, 7.895], [11.055, 7.84, 2.746], [4.73, 6.421, 5.84], [5.886, 11.076, 2.184], [7.966, 9.637, 10.845], [4.119, 0.743, 3.571], [0.592, 6.232, 4.659], [2.291, 4.182, 12.483], [10.228, 11.992, 3.151], [7.732, 6.188, 8.636], [11.173, 0.322, 11.613], [13.626, 0.218, 4.68], [2.19, 2.991, 6.231], [12.998, 3.432, 12.964], [10.351, 3.143, 9.458], [13.845, 11.12, 1.663], [10.04, 1.07, 6.119], [5.331, 2.807, 0.177], [3.991, 5.97, 9.109], [5.194, 2.138, 10.185], [1.211, 3.045, 1.841], [11.494, 3.957, 2.766], [13.831, 5.516, 9.809], [10.782, 5.149, 6.023], [5.343, 10.074, 7.301], [7.847, 1.975, 2.756], [2.352, 8.393, 12.124], [11.872, 0.296, 1.285], [2.741, 13.284, 8.106], [7.476, 6.057, 2.828], [8.182, 13.403, 13.815], [12.924, 10.08, 5.563], [4.918, 11.606, 12.35], [10.476, 6.726, 12.068]]}}, "structure_relaxed_by_dft": {"cubic_cell_side_angstrom": 14.15, "positions_angstrom": {"Ge": [[3.688, 10.696, 9.227], [1.739, 6.958, 10.126], [2.582, 4.816, 4.555], [13.629, 4.998, 2.439], [9.525, 6.898, 4.672], [9.165, 12.584, 6.581], [4.347, 4.132, 2.75], [9.296, 11.223, 0.739], [1.453, 1.564, 3.87], [2.848, 13.236, 12.003], [0.269, 11.719, 4.005], [10.768, 12.65, 10.018], [2.236, 6.497, 14.09], [4.448, 0.656, 0.986], [10.47, 3.793, 11.64], [4.455, 4.568, 11.188], [12.872, 13.134, 13.5]], "Si": [[0.525, 13.446, 9.328], [3.578, 8.597, 6.385], [11.233, 2.679, 0.444], [5.918, 12.957, 0.254], [10.068, 5.391, 8.284], [10.459, 10.385, 10.89], [7.753, 1.279, 5.349], [6.525, 3.978, 3.89], [10.947, 9.821, 4.242], [3.129, 0.702, 10.232], [11.657, 6.685, 9.546], [8.022, 7.12, 10.806]], "Te": [[8.911, 3.03, 13.563], [9.293, 9.163, 6.033], [11.325, 10.451, 13.306], [3.003, 9.076, 4.008], [0.82, 11.756, 11.192], [7.394, 9.445, 0.871], [13.916, 6.808, 0.59], [6.506, 3.279, 6.312], [2.052, 0.174, 0.035], [2.409, 10.509, 0.754], [0.848, 1.731, 10.028], [12.132, 9.151, 9.416], [2.802, 11.761, 4.448], [6.288, 6.184, 12.426], [12.609, 12.759, 8.055], [4.266, 6.583, 1.567], [6.648, 13.241, 5.796], [8.42, 13.136, 9.088], [1.747, 9.069, 8.124], [11.025, 7.834, 2.72], [4.387, 6.265, 5.818], [5.876, 11.295, 2.181], [8.021, 9.693, 10.722], [4.011, 0.995, 3.577], [0.387, 6.228, 4.528], [2.182, 4.428, 12.515], [10.341, 11.955, 3.067], [7.69, 6.214, 8.489], [11.539, 0.363, 11.579], [13.778, 14.114, 4.806], [1.98, 2.802, 6.096], [12.787, 3.517, 12.781], [10.296, 3.001, 9.168], [13.899, 10.918, 1.589], [10.131, 0.99, 6.029], [5.103, 3.104, 0.436], [3.71, 5.532, 8.929], [5.239, 1.996, 10.762], [1.05, 3.075, 1.722], [11.151, 4.195, 2.47], [13.801, 5.512, 9.068], [10.601, 4.828, 5.906], [5.477, 9.856, 7.36], [7.575, 1.892, 2.889], [2.192, 8.766, 12.749], [11.906, 0.494, 1.382], [2.854, 13.291, 8.101], [7.508, 6.18, 3.183], [8.357, 13.476, 13.908], [13.097, 10.087, 5.539], [5.076, 11.945, 12.232], [10.353, 6.473, 11.819]]}}, "run_times": ["a learned potential's quench at 0.5 K/ps in LAMMPS, 4 melts to a run, 4 runs (400 atoms): 3,989 to 4,137 s each on 4 vCPUs (Intel Xeon).", "a learned potential's quench of 6 small cells in LAMMPS (80 atoms): 245 s on 4 vCPUs (AMD EPYC).", "r²SCAN-D3 relaxation, 6 runs (80 to 81 atoms): 161 to 394 s each on 16 vCPUs (AMD EPYC, Intel Xeon).", "r²SCAN-D3 single point, 6 runs (80 to 81 atoms): 10 to 18 s each on 16 vCPUs (AMD EPYC, Intel Xeon).", "HSE06 single point, 6 runs (80 to 81 atoms): 30 to 99 s each on 16 vCPUs (AMD EPYC, Intel Xeon)."]}